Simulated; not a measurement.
{"material": "amorphous Si₆₄Al₃₆ oxynitride with 35% N", "family": "silicate, aluminate and oxynitride glasses", "design": {"Al": 36, "Mg": 0, "Sr": 0, "La": 0, "Y": 0, "Sc": 0, "Ta": 0, "Ti": 0, "nitrogen": 35}, "nominal_atomic_percent": {"Si": 25.11, "Al": 14.12, "O": 39.5, "N": 21.27}, "method": "One small cell of this glass, which a learned potential quenched from the melt. r²SCAN in the DFT code relaxed the atoms without spin, in a cell whose volume the potential had set, and HSE06 was run on the result. A gap lies between a cell's highest filled and lowest empty levels at Γ, so tail and defect states count. The formation energy is from the elements' crystals and O₂ and N₂ molecules, with no correction. The quench is many orders of magnitude faster than any real melt's, and the glass has no hydrogen or pores, so a deposited film may be denser or lighter. This composition may crystallise, unmix or lose nitrogen when it is really melted.", "check_against_measurements": "None of these values has been checked against measurements.", "atoms_in_the_cell": {"Al": 11, "N": 17, "O": 31, "Si": 20}, "shows_crystalline_order": false, "formation_energy_ev_per_atom": -2.241, "r2scan_gap_ev": 3.655, "hse06_gap_ev": 4.592, "relaxation": {"converged": true, "steps": 4, "energy_change_ev": -0.076, "largest_force_left_ev_per_angstrom": 0.049}, "structure_from_the_learned_potential": {"cubic_cell_side_angstrom": 9.892, "positions_angstrom": {"Al": [[5.663, 5.294, 2.74], [1.774, 3.818, 8.566], [3.109, 8.538, 1.222], [1.111, 1.496, 0.998], [9.426, 8.795, 4.541], [3.002, 1.083, 2.897], [3.67, 8.301, 8.428], [8.592, 9.819, 1.565], [6.075, 8.723, 9.628], [7.223, 7.423, 2.598], [5.117, 2.85, 0.865]], "N": [[5.39, 7.448, 8.454], [4.671, 2.213, 8.986], [9.193, 1.389, 0.637], [7.141, 5.813, 1.753], [6.766, 9.129, 1.601], [1.674, 2.336, 2.509], [6.932, 3.095, 1.105], [2.842, 0.107, 7.711], [1.149, 8.785, 5.383], [0.075, 8.931, 7.971], [3.522, 1.543, 4.766], [1.26, 3.539, 4.942], [0.295, 4.38, 7.658], [9.046, 3.97, 2.928], [6.184, 0.605, 4.074], [6.334, 4.274, 4.146], [4.103, 9.155, 2.858]], "O": [[3.876, 4.252, 5.296], [2.528, 4.807, 9.756], [8.095, 2.369, 4.982], [2.511, 7.622, 7.077], [7.377, 9.472, 8.65], [2.102, 0.107, 1.546], [4.36, 9.14, 0.054], [4.657, 8.871, 5.416], [0.984, 6.085, 5.607], [9.58, 8.54, 0.913], [1.908, 2.168, 9.367], [9.75, 6.509, 9.264], [8.909, 4.119, 0.062], [2.701, 2.852, 7.186], [8.695, 4.754, 5.5], [3.346, 6.793, 1.577], [7.507, 5.503, 8.205], [8.85, 0.29, 3.425], [7.682, 7.622, 6.86], [5.589, 7.02, 3.453], [1.725, 4.957, 2.445], [5.704, 5.987, 6.214], [8.51, 7.645, 3.703], [4.384, 4.4, 1.713], [5.894, 3.532, 6.811], [5.622, 1.031, 6.712], [7.413, 2.254, 8.448], [2.067, 8.046, 9.588], [4.693, 1.492, 1.951], [8.385, 9.801, 5.853], [3.15, 7.005, 4.444]], "Si": [[4.893, 0.617, 5.304], [2.917, 5.268, 1.366], [1.538, 9.131, 7.047], [4.381, 7.982, 4.061], [7.997, 3.878, 4.334], [7.775, 0.874, 4.571], [0.944, 3.676, 3.166], [9.041, 5.213, 8.634], [1.999, 7.29, 5.51], [0.353, 4.641, 5.952], [8.087, 2.463, 0.027], [0.423, 8.03, 9.472], [6.496, 6.637, 7.483], [5.545, 0.147, 2.507], [2.843, 2.985, 5.446], [3.157, 1.622, 8.354], [8.005, 4.401, 1.586], [5.465, 4.508, 5.606], [8.31, 9.006, 7.419], [5.908, 2.257, 7.78]]}}, "structure_relaxed_by_dft": {"cubic_cell_side_angstrom": 9.892, "positions_angstrom": {"Al": [[5.673, 5.285, 2.73], [1.787, 3.815, 8.573], [3.115, 8.546, 1.216], [1.115, 1.487, 1.001], [9.405, 8.785, 4.541], [2.982, 1.083, 2.906], [3.688, 8.29, 8.423], [8.572, 9.829, 1.546], [6.066, 8.72, 9.624], [7.23, 7.418, 2.612], [5.11, 2.855, 0.873]], "N": [[5.408, 7.447, 8.442], [4.679, 2.194, 8.992], [9.195, 1.405, 0.64], [7.141, 5.817, 1.745], [6.759, 9.135, 1.594], [1.68, 2.352, 2.491], [6.925, 3.102, 1.092], [2.852, 0.1, 7.712], [1.143, 8.791, 5.371], [0.082, 8.946, 7.982], [3.515, 1.544, 4.769], [1.282, 3.559, 4.939], [0.319, 4.401, 7.662], [9.056, 3.965, 2.92], [6.176, 0.605, 4.072], [6.351, 4.279, 4.149], [4.093, 9.155, 2.863]], "O": [[3.888, 4.256, 5.292], [2.505, 4.811, 9.774], [8.102, 2.358, 4.967], [2.497, 7.628, 7.071], [7.39, 9.468, 8.667], [2.088, 0.089, 1.564], [4.349, 9.142, 0.042], [4.637, 8.875, 5.416], [0.95, 6.102, 5.595], [9.557, 8.54, 0.918], [1.928, 2.163, 9.367], [9.71, 6.538, 9.251], [8.916, 4.12, 0.07], [2.726, 2.857, 7.187], [8.708, 4.733, 5.499], [3.376, 6.801, 1.565], [7.512, 5.479, 8.187], [8.833, 0.28, 3.422], [7.722, 7.608, 6.877], [5.58, 7.007, 3.463], [1.724, 4.987, 2.462], [5.724, 5.984, 6.201], [8.508, 7.611, 3.726], [4.378, 4.4, 1.725], [5.879, 3.541, 6.831], [5.611, 1.034, 6.708], [7.414, 2.252, 8.438], [2.051, 8.038, 9.6], [4.688, 1.494, 1.954], [8.371, 9.794, 5.852], [3.149, 6.999, 4.455]], "Si": [[4.881, 0.617, 5.296], [2.913, 5.28, 1.377], [1.536, 9.126, 7.047], [4.377, 7.98, 4.062], [8.007, 3.87, 4.326], [7.768, 0.868, 4.564], [0.954, 3.69, 3.162], [9.042, 5.216, 8.634], [1.982, 7.292, 5.515], [0.361, 4.637, 5.957], [8.085, 2.464, 0.014], [0.414, 8.039, 9.478], [6.514, 6.633, 7.47], [5.537, 0.145, 2.507], [2.856, 2.985, 5.445], [3.163, 1.615, 8.358], [8.005, 4.407, 1.585], [5.478, 4.501, 5.604], [8.312, 9.007, 7.429], [5.909, 2.253, 7.779]]}}, "run_times": ["a learned potential's quench at 7 K/ps in LAMMPS, 4 melts to a run, 4 runs (400 to 403 atoms): 3,383 to 5,496 s each on 4 vCPUs (AMD EPYC).", "a learned potential's quench of 6 small cells in LAMMPS (79 atoms): 318 s on 4 vCPUs (AMD EPYC).", "r²SCAN relaxation, 6 runs (79 atoms): 12 to 30 s each on 16 vCPUs (AMD EPYC, Intel Xeon).", "r²SCAN single point, 6 runs (79 atoms): 5 to 12 s each on 16 vCPUs (AMD EPYC, Intel Xeon).", "HSE06 single point, 6 runs (79 atoms): 12 to 18 s each on 16 vCPUs (AMD EPYC, Intel Xeon)."]}